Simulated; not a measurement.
{"property": "how strain changes a point defect's energies", "host": "zinc-blende ZnSe", "formula": "ZnSe", "defect": "N on a site of Se paired with an interstitial H", "symbol": "N_Se–H_i", "method": "Plane-wave PAW DFT, in a supercell of 256 sites with one k-point away from Γ, Gaussian smearing of 0.01 eV and no symmetry, at 0 K and without vibrations, dispersion or spin–orbit coupling. Each charge starts from its own lowest site, structure and spin, which a search of many sites, rebonded shapes and random moves had found in r²SCAN and HSE06, without strain and with an older build. HSE06 relaxed the atoms to 0.005 eV/Å without strain, and to 0.01 at each strain of the series. DD-r²SCAN and r²SCAN each moved the atoms again, without strain. Each method has its own lattice and elastic constants, and its cutoff's middle is 510 eV in HSE06, 570 eV in DD-r²SCAN and 570 eV in r²SCAN. DD-r²SCAN is a dielectric-dependent global hybrid on r²SCAN, whose 15.6% of exact exchange is the inverse of r²SCAN's optical permittivity. G₀W₀ gives only the slope of the host's gap, on r²SCAN's orbitals and lattice and among 6×6×6 k-points. Each relaxed cell was searched for lower electronic states. A strained one starts from the unstrained structure and magnetic order, so another form may come lower under strain. Dipoles come from the stress less the perfect supercell's, averaged over the defect's own symmetry.", "known_error": "Against measurements, and as a share of their mean size, HSE06 missed the volumes of 12 dopants in Si, Ge, GaAs and diamond by 20% on average, the pressure shifts of 16 levels in Si, Ge, GaAs and InP by 19%, and the traceless dipoles of 6 defects in Si and diamond by 26%, with every clear sign right. Most of those levels' shifts are largely the band's own. No other host was checked, and so no oxide or nitride.", "definitions": "Strain and stress are positive in tension. The conventional cell's a lies along x and its b in the plane of x and y, and tensors are listed as xx, yy, zz, yz, xz and xy. The elastic dipole is minus the formation energy's slope in the strain, with the atoms' chemical potentials fixed. The relaxation volume is that energy's slope in the pressure, where 1 Å³ is 6.24 meV/GPa. It's the crystal's change of volume at a fixed number of sites. An atom's listed neighbours are only its nearest, and may leave out bonds that are over about a tenth longer. Under biaxial strain the crystal is a film on the named plane with a free face, and under uniaxial stress a bar along the named direction with free sides, both by linear elasticity. Slopes are for the printed orientation under each equivalent plane or direction. The series takes at each sign the one that lowers the energy most, as if the defect could turn.", "notes": [], "host_crystal": {"space_group": "F-43m", "a_b_c_Å": {"HSE06": [5.701, 5.701, 5.701], "DD-r²SCAN": [5.664, 5.664, 5.664], "r²SCAN": [5.667, 5.667, 5.667]}, "volume_per_atom_Å3": {"HSE06": 23.16, "DD-r²SCAN": 22.71, "r²SCAN": 22.74}, "bulk_modulus_GPa": {"HSE06": 62, "DD-r²SCAN": 67, "r²SCAN": 65}, "elastic_constants_in_HSE06_GPa": {"C11": 87, "C12": 50, "C44": 40}, "band_gap_eV": {"HSE06": 2.34, "DD-r²SCAN": 2.82, "r²SCAN": 1.88}, "gap_under_pressure_meV_per_GPa": {"HSE06": 72.2, "DD-r²SCAN": 69.9, "r²SCAN": 65.7, "G₀W₀": 77.5}}, "states": [{"charge": 0, "net_spin_μB": 0, "structure_in_HSE06": {"point_group_within_0.04_Å": "3m", "in_words": "One H has 1 N at 1.02 Å, and lies 0.65 Å from a site of Se, which in the perfect crystal has 4 neighbours at a mean 2.47 Å. One N has 1 H at 1.02 Å and 3 Zn at 1.99 Å, and lies 0.37 Å from a site of Se, which in the perfect crystal has 4 neighbours at a mean 2.47 Å. The host's other largest moves are Zn by 0.69 Å, Zn by 0.39 Å, Zn by 0.39 Å and Zn by 0.39 Å.", "nearest_atoms_Å": ["H -0.29 -0.29 -0.29", "N 0.29 0.29 0.29", "Zn 1.36 1.36 -1.01", "Zn -1.01 1.36 1.36", "Zn 1.36 -1.01 1.36", "Zn -1.74 -1.75 -1.74"]}, "Bader_charges_and_volumes_in_HSE06": "H +0.29 e and 4.8 Å³; N -1.35 e and 16.7 Å³; the perfect host's Se -0.86 e and 31.6 Å³; the perfect host's Zn +0.86 e and 14.7 Å³", "elastic_dipole_eV": {"HSE06": [-4.3, -4.3, -4.3, 2.0, 2.0, 2.0], "DD-r²SCAN": [-4.7, -4.7, -4.7, 1.9, 1.9, 1.9], "r²SCAN": [-4.7, -4.7, -4.7, 1.9, 1.9, 1.9]}, "relaxation_volume_Å3": {"HSE06": -11.1, "DD-r²SCAN": -11.4, "r²SCAN": -11.5}, "slopes_of_the_formation_energy": {"meV_per_%_of_biaxial_strain": {"(0 0 1), (0 1 0), (1 0 0)": {"HSE06": 37, "DD-r²SCAN": 39, "r²SCAN": 39}}, "meV_per_%_of_strain_under_uniaxial_stress": {"[1 1 0], [0 1 1], [1 0 1]": {"HSE06": -2, "DD-r²SCAN": 1, "r²SCAN": 1}, "[1 -1 0], [1 0 -1], [0 1 -1]": {"HSE06": 39, "DD-r²SCAN": 39, "r²SCAN": 38}}}}], "agreement_of_the_methods": "Each of the defect's volumes and slopes has 3 methods. Of the 3 that aren't close to zero, they agree on every sign, and their range is a median 3% of the largest size.", "series_in_HSE06": {"hydrostatic_pressure": {"volume_change_%": [-1.5, 0.0, 1.5], "pressure_GPa": [0.97, 0.0, -0.9], "band_gap_eV": [2.406, 2.338, 2.271], "charge_0": {"change_in_formation_energy_meV": [-68, 0, 62], "mean_distance_from_H_to_its_1_nearest_N_Å": [1.019, 1.02, 1.02], "mean_distance_from_N_to_its_1_nearest_H_Å": [1.019, 1.02, 1.02]}}, "biaxial_strain_on_(0 0 1)_unless_another_is_named": {"strain_%": [-2.0, -1.0, 0.0, 1.0, 2.0], "stress_GPa": [-1.69, -0.82, 0.0, 0.77, 1.49], "volume_change_per_unit_strain": 0.85, "band_gap_eV": [2.35, 2.347, 2.338, 2.248, 2.16], "charge_0": {"change_in_formation_energy_meV": [-87, -40, 0, 34, 62], "mean_distance_from_H_to_its_1_nearest_N_Å": [1.019, 1.019, 1.02, 1.02, 1.02], "mean_distance_from_N_to_its_1_nearest_H_Å": [1.019, 1.019, 1.02, 1.02, 1.02]}}, "uniaxial_stress_along_[1 1 0]_unless_another_is_named": {"strain_%": [-1.0, 0.0, 1.0], "stress_GPa": [-0.81, 0.0, 0.78], "volume_change_per_unit_strain": 0.43, "band_gap_eV": [2.311, 2.338, 2.292], "charge_0": {"direction": ["[1 -1 0]", null, "[1 1 0]"], "change_in_formation_energy_meV": [-39, 0, -5], "mean_distance_from_H_to_its_1_nearest_N_Å": [1.019, 1.02, 1.02], "mean_distance_from_N_to_its_1_nearest_H_Å": [1.019, 1.02, 1.02]}}}, "run_times": ["HSE06 relaxation and search for lower states of the perfect supercell, in the DFT code (256 atoms): 128 s on one H200.", "HSE06 relaxation and search for lower states, in the DFT code (257 atoms): 141 s on one H100.", "HSE06 relaxations and searches for lower states under strain of the perfect supercell, in the DFT code, 4 runs (256 atoms): 233 to 450 s each on one H200.", "HSE06 relaxations and searches for lower states under strain, in the DFT code (257 atoms): 1,053 s on one H100.", "DD-r²SCAN relaxation and search for lower states of the perfect supercell, in the DFT code (256 atoms): 177 s on one H200.", "DD-r²SCAN relaxation and search for lower states, in the DFT code (257 atoms): 200 s on one H100.", "r²SCAN relaxation and search for lower states of the perfect supercell, in the DFT code (256 atoms): 510 s on 32 vCPUs (Intel Xeon).", "r²SCAN relaxation and search for lower states, in the DFT code (257 atoms): 908 s on 32 vCPUs (AMD EPYC 9755)."]}